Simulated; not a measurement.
{"formula": "LiAc4PtO8", "space_group": "Cmmm", "property": "effective masses", "method": {"name": "r²SCAN without spin–orbit coupling or phonons, as the bare bands' conductivity masses, averaged over each edge's carriers at 300 K", "program": "The DFT code and BoltzTraP2 26.3.1"}, "notes": ["A carrier's mass is the harmonic mean over directions.", "The distance to the next band is the least at one k-point, among the states within 0.1 eV of the edge.", "The masses are averaged over magnetic domains.", "Spin–orbit coupling on its heavy atoms can change the masses markedly.", "The moments are held in their order, which a real crystal may have lost at 300 K. Another order, even of nearly the same energy, can halve or double a heavy mass.", "Values are capped at 50 mₑ. A heavier mass is only rough, and the interpolation's noise can make it far too light.", "The remaining notes are on the crystal's structure and ground state.", "With spin–orbit coupling a gap in r²SCAN is usually too narrow, so it needn't be nearer the real one than the gap without.", "The magnetic orders were compared without spin–orbit coupling, which is strong on Pt, and can change which is lowest.", "r²SCAN can choose the wrong magnetic order, or give one to a crystal that really has none."], "caution": "Some of these results are doubtful; see the notes after them.", "values": {"electron_mass_mₑ": 5.6, "electron_masses_by_direction_mₑ": {"along a": 3.8, "along c": 3.8, "along b": "over 50"}, "electron_density_of_states_mass_mₑ": 6.4, "effective_density_of_conduction_states_at_300_K_per_cm3": 4.1e+20, "distance_to_the_next_conduction_band_of_its_spin_eV": 2.57, "hole_mass_mₑ": 21, "hole_masses_by_direction_mₑ": {"along a": 15, "along b": 16, "along c": "over 50"}, "hole_density_of_states_mass_mₑ": 16, "effective_density_of_valence_states_at_300_K_per_cm3": 1.6e+21, "distance_to_the_next_valence_band_of_its_spin_eV": 0.0}, "structure": {"cell": {"a": 5.857, "b": 13.137, "c": 5.861}, "sites": [["Li", "2a", 0, 0, 0], ["Pt", "2c", 0.5, 0, 0.5], ["Ac", "4i", 0, 0.3524, 0], ["Ac", "4j", 0, 0.1488, 0.5], ["O", "8m", 0.25, 0.25, 0.2482], ["O", "8o", 0.2578, 0, 0.2583]], "relaxed_in": "r²SCAN", "starting_structure": "a guess, made by putting other elements into another crystal's structure, and relaxing or resizing it with learned potentials"}, "ground_state": {"method": "r²SCAN", "program": "dft", "energy_above_hull_meV_per_atom": 0, "magnetic_order": "antiferromagnetic"}, "notes_on_the_results": {"notes": ["Electrons: 3.78 mₑ along a, 3.79 along c and 270 along b, with a harmonic mean of 5.64. Their density-of-states mass, with all bands and valleys, is 6.42 mₑ. At the edge's own wavevector, the next band of its spin lies 3.08 eV higher. Among the states within 0.1 eV of the edge, that vertical distance falls to about 2.57 eV.", "Holes: 15.4 mₑ along a, 16.1 along b and 57 along c, with a harmonic mean of 20.7. Their density-of-states mass, with all bands and valleys, is 16.3 mₑ. At the edge's own wavevector, the next band of its spin lies 0.06 eV lower. Among the states within 0.1 eV of the edge, that vertical distance falls to zero.", "The gap of these bands, 0.46 eV, is well under HSE06's, 1.61, but HSE06 can overstate the gaps of such compounds, so either may be the nearer.", "The real crystal may be a metal, without these band edges.", "The magnetic cell is twice as large as the crystal's primitive cell. That folds the bands, so the next band can be the same one, brought from another wavevector.", "The remaining notes are on the crystal's structure and ground state.", "The ground state's band edges weren't searched for again with spin–orbit coupling, so its gap with that may be too wide.", "Without a U, the gap in r²SCAN of a compound with moments on an open d shell can be several times too narrow."], "on_the_method": {"known_error": "We have no test on magnets or on bands as narrow as its electrons' and holes', whose masses depend strongly on the functional, and whose real carriers often hop as small polarons."}}, "run_times": {"this_property": ["r²SCAN single point with band energies, 5 runs (28 atoms, 150 k-points, spin-polarised): from 3.0 min (bands at 240 k-points) to 7.8 min (bands at 320 k-points) on 16 vCPUs, summing to 22 min.", "BoltzTraP2, band interpolation and Boltzmann transport (28 atoms, 20 bands, 239 irreducible k-points): 5 s on 4 vCPUs (AMD EPYC).", "Together these used 5.9 vCPU-hours."]}}